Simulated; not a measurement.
{"formula": "LaPtGeO", "space_group": "P4/nmm", "property": "plasma frequency and Fermi velocity", "method": {"name": "r²SCAN", "program": "The DFT code and BoltzTraP2 26.3.1", "known_error": "In our tests on 28 metals, its plasma frequencies missed the measured ones by 13% in the median and were mostly too high, most of all in the magnets Fe and FeSn, at 1.7 and 2.6 times the measured."}, "notes": ["BoltzTraP2 interpolated the bands from 858 irreducible k-points. The sums over the Fermi surface are at 300 K, without spin–orbit coupling. The plasma frequency is Drude's, unscreened. All electrons are taken to have one mean free path λ, which isn't calculated. Correlations that make electrons heavier are left out."], "structure": {"origin_choice": 2, "cell": {"a": 4.233, "c": 8.445}, "sites": [["La", "2c", 0.25, 0.25, 0.3647], ["Pt", "2a", 0.75, 0.25, 0], ["Ge", "2c", 0.25, 0.25, 0.8451], ["O", "2b", 0.75, 0.25, 0.5]], "relaxed_in": "r²SCAN", "starting_structure": "a guess, made by putting other elements into another crystal's structure, and relaxing or resizing it with learned potentials"}, "values": {"plasma_frequency_eV": 4.22, "rms_fermi_velocity_1e5_m_per_s": 6.66, "resistivity_times_mean_free_path_1e-16_ohm_m2": 18.4, "lowest_plasma_frequency_eV": 0.43, "highest_plasma_frequency_eV": 5.15, "resistivity_times_mean_free_path_along_best_axis_1e-16_ohm_m2": 12.3, "resistivity_times_mean_free_path_along_worst_axis_1e-16_ohm_m2": null}, "ground_state": {"method": "r²SCAN", "program": "dft", "energy_above_hull_meV_per_atom": 7, "magnetic_order": "none"}, "notes_on_the_results": {"notes": ["The plasma frequency is 5.15 eV in the ab plane and 0.43 along c, with a root mean square of 4.22. On their own k-mesh, these sums have 0.29 states per eV and atom at the Fermi level.", "The resistivity times λ is 12.3 × 10⁻¹⁶ Ω m² in the ab plane and 1800 along c, with a harmonic mean of 18.4. A product of over 999 isn't given as a value, since it is only rough, and the k-mesh's noise can make it far too low."]}, "run_times": {"this_property": ["r²SCAN single point with band energies, 2 runs (8 atoms, 294 k-points): 17 s (bands at 60 k-points) and 20 s (bands at 140 k-points) on 4 vCPUs (AMD EPYC).", "r²SCAN single point with band energies, 5 runs (8 atoms, 294 k-points): from 9 s (bands at 354 k-points) to 18 s (bands at 858 k-points) on 16 vCPUs (AMD EPYC), summing to 60 s.", "BoltzTraP2, band interpolation and Boltzmann transport, 4 runs (8 atoms, 4 bands): from 3 s (60 irreducible k-points) to 7 s (858 irreducible k-points) on 4 vCPUs (AMD EPYC), summing to 17 s.", "Together these used 20 vCPU-minutes."]}}